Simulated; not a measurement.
{"series": "Thermal ALD on C54-TiSi₂(111) from Ti(C6H6)2", "what_changes": "the co-reactant", "about": "These values are gathered from the members' own records, and the series may have further members that aren't given here. A pair of members is compared in the methods that have both. The methods disagree on it if two put it in opposite orders, each by more than any stated margin, and it's otherwise too close to tell if one is within that margin. Signs are counted likewise. A percentage is null where the mean size is within the margin. Agreement between methods doesn't show that they're right.", "quantities": [{"quantity": "the width of the film's window of self-limited growth up to 400 °C, in K (25 for each temperature in it)", "methods_and_checks": ["Our own mean-field simulations of thermal ALD on one face of the film, every 25 °C from 50 to 650 °C, with rate constants from plane-wave DFT: rev-vdW-DF2's structures and vibrations, and each functional's single points. Doses are 10 Pa of the precursor for 2 s and 100 Pa of each co-reactant for 10 s. optB88-vdW is close kin to rev-vdW-DF2, and RPBE has no dispersion, which can give a molecule a false barrier to landing. The model has only the film's own surface and buries free carbon only where a quantity says so, so it can miss the decomposition that ends a real window. It assumes that by-products never return, so that an uphill cycle can run, that a dose of Si or B limits itself, and that just one layer of a compound film can react in a cycle, and mixes freely. It also assumes that H and a co-reactant's own species don't crowd the precursor's, though in DFT's layers they do. Many windows rest on that, so a note gives rev-vdW-DF2's value with shared crowding where it differs. Each cycle has its own list of steps, whose choice can change a carbon-bearing precursor's growth hundreds of times, and decide whether there is any. A full layer can jam, since a step's products need their whole size in it, which can give a false lack of growth. Growth can be very sensitive to those sizes: making one residue 7% smaller cut one cycle's a hundredfold, and giving fragments that differ only in H their own sizes, in place of one, moved some onsets by over 200 K, in several functionals alike. Growth counts as the film's where it's near its composition, the precursor doesn't go on depositing with its residues, and no one foreign solid stays favoured, with over one atom a nm² of its foreign elements on the face, through all the doses (in unlimited growth, the precursor's) of the last cycle, or of most of the last ones where they swing. One usually is after some dose, so a real film may be impure. Growth doesn't count as self-limited where a longer dose of the precursor, or of a co-reactant with Al or Zn, was found to raise the deposit steeply, to several layers. All four functionals put every checked deposition from a halide, a carbonyl or RuO4 too far uphill, by about half of its enthalpy's mean size, so a lack of growth, or etching, may be false even where they agree. This model missed our pass mark against published processes (70% of each outcome right, and temperatures within 50 K, better than guessing their median and 75% in order). So did an earlier version, whose cases guided its changes. It ran at its own doses, on flat faces, and is fitted to no case, but wasn't built blind to any. Growth counted, self-limited or not, at any temperature that the paper tried, unless one foreign solid stayed favoured. The figures are rev-vdW-DF2's. Its new cases are too few for a pass. Of 6 processes that grew the metal, it grew it in 3, but all of those are just old cases with one more dose. In 6 that grew an oxide or a nitride, it grew no metal, but nothing else either. For 7 precursors, its temperatures of decomposition were a mean 219 K from the published ones (42% of the absolute temperature; +162 K with its sign), or 120 K (23%; +40 K) if their carbon can become graphite, against 85 K for guessing their median. Many of the published ones are only upper bounds, and one is disputed. On the old cases, which are no test of the changes, it grew the metal in 19 of the 24 that did (RPBE in 4, and rev-vdW-DF2 in 2 if every adsorbate crowds every other), and wrongly in 3 of the 11 that didn't. It was off by 78 K (16%; +58 K) in 18 lowest reported temperatures of growth, against 47 K for guessing, and by 267 K (50%; +255 K) in 8 of decomposition, or 126 K (24%; +37 K) with graphite, against 86 K. Temperatures outside 50 to 650 °C count as those ends, and without graphite 9 of the 15 precursors didn't decompose below 650 °C. Most of the processes that grew the metal burn the ligands of Ru, Rh or Ir, and none confirms the model's growth from a chloride, or of a silicide or an aluminide. The model also missed our pass mark on published processes for Co, Cu, Ni, Pt, W and four nitrides, with no silicide or aluminide among them. They were listed beforehand, but the model was then changed after runs on closely related cycles, and a few weren't calculated. In rev-vdW-DF2 it grew the metal in 13 of 15 that did (7 if every adsorbate crowds every other, and 4 in RPBE), though two of those were only a Cu precursor's own decomposition. The count stayed at 13 until more of nitrogen's steps were added, which made it 14, but that came after these results had been seen, so the gain is no test. It grew the metal in just 2 of 12 more that had been set aside as poorer tests. It grew a conducting nitride in 2 of 10 that did, and only from 450 °C. Of 28 that gave an oxide, another nitride or nothing, it wrongly grew the conductor in 11 (4 with that crowding), and nothing in 14. With O₂ or O₃ as the only co-reactant, all 12 processes of Co, Cu, Ni and W really gave oxides, but it gave the metal in 7. It was off by a mean 122 K (23% of the absolute temperature; +89 K with its sign) in 11 lowest reported temperatures of growth, most of all on the nitrides, against 79 K for guessing their median. In 11 temperatures of decomposition, many only bounds and none on Cu or Ni, it was off by 264 K (51%; +264 K), or 135 K (26%; +84 K) with graphite, against 66 K. Those figures count as 650 °C the 2 that didn't grow below that, and the 7 that didn't decompose (1 with graphite)."], "members": [{"member": "Si2Cl6 and then H2", "note": "The precursor's carbon has no sink in the model's main runs, so any that stays shuts the face, and limits the growth by assumption. A lack of deposition by the precursor alone, or a window's upper end, is therefore no sign that it's stable. In the other limit, if its carbon can also become graphite with no barrier, which may be too easy, the precursor alone first goes on depositing at 425 °C in rev-vdW-DF2. Only bare C atoms and chains become graphite, so any other fragments can jam the face, and delay that by over 100 K. Near or below the simulated amounts of C* and Si*, DFT's layers rebuild the face or react, so their saturation is unsure, and a real face may go on reacting.", "rev-vdW-DF2": 0.0, "r²SCAN+rVV10": 0.0, "optB88-vdW": 0.0, "RPBE": 0.0}, {"member": "Si2H6", "note": "The precursor's carbon has no sink in the model's main runs, so any that stays shuts the face, and limits the growth by assumption. A lack of deposition by the precursor alone, or a window's upper end, is therefore no sign that it's stable. In the other limit, if its carbon can also become graphite with no barrier, which may be too easy, the precursor alone first goes on depositing at 425 °C in rev-vdW-DF2. Only bare C atoms and chains become graphite, so any other fragments can jam the face, and delay that by over 100 K. Near or below the simulated amounts of Si*, DFT's layers rebuild the face or react, so their saturation is unsure, and a real face may go on reacting.", "rev-vdW-DF2": 0.0, "r²SCAN+rVV10": 0.0, "optB88-vdW": 0.0, "RPBE": 0.0}, {"member": "Si3H8", "note": "The precursor's carbon has no sink in the model's main runs, so any that stays shuts the face, and limits the growth by assumption. A lack of deposition by the precursor alone, or a window's upper end, is therefore no sign that it's stable. In the other limit, if its carbon can also become graphite with no barrier, which may be too easy, the precursor alone first goes on depositing at 425 °C in rev-vdW-DF2. Only bare C atoms and chains become graphite, so any other fragments can jam the face, and delay that by over 100 K. Near or below the simulated amounts of Si*, DFT's layers rebuild the face or react, so their saturation is unsure, and a real face may go on reacting.", "rev-vdW-DF2": 0.0, "r²SCAN+rVV10": 0.0, "optB88-vdW": 0.0, "RPBE": 0.0}, {"member": "SiCl4 and then H2", "note": "The precursor's carbon has no sink in the model's main runs, so any that stays shuts the face, and limits the growth by assumption. A lack of deposition by the precursor alone, or a window's upper end, is therefore no sign that it's stable. In the other limit, if its carbon can also become graphite with no barrier, which may be too easy, the precursor alone first goes on depositing at 425 °C in rev-vdW-DF2. Only bare C atoms and chains become graphite, so any other fragments can jam the face, and delay that by over 100 K. Near or below the simulated amounts of C* and Si*, DFT's layers rebuild the face or react, so their saturation is unsure, and a real face may go on reacting.", "rev-vdW-DF2": 0.0, "r²SCAN+rVV10": 0.0, "optB88-vdW": 0.0, "RPBE": 0.0}, {"member": "SiH2Cl2", "note": "The precursor's carbon has no sink in the model's main runs, so any that stays shuts the face, and limits the growth by assumption. A lack of deposition by the precursor alone, or a window's upper end, is therefore no sign that it's stable. In the other limit, if its carbon can also become graphite with no barrier, which may be too easy, the precursor alone first goes on depositing at 425 °C in rev-vdW-DF2. Only bare C atoms and chains become graphite, so any other fragments can jam the face, and delay that by over 100 K. Near or below the simulated amounts of Si*, DFT's layers rebuild the face or react, so their saturation is unsure, and a real face may go on reacting.", "rev-vdW-DF2": 0.0, "r²SCAN+rVV10": 0.0, "optB88-vdW": 0.0, "RPBE": 0.0}, {"member": "SiH2I2", "note": "The precursor's carbon has no sink in the model's main runs, so any that stays shuts the face, and limits the growth by assumption. A lack of deposition by the precursor alone, or a window's upper end, is therefore no sign that it's stable. In the other limit, if its carbon can also become graphite with no barrier, which may be too easy, the precursor alone first goes on depositing at 425 °C in rev-vdW-DF2. Only bare C atoms and chains become graphite, so any other fragments can jam the face, and delay that by over 100 K. Near or below the simulated amounts of Si*, DFT's layers rebuild the face or react, so their saturation is unsure, and a real face may go on reacting.", "rev-vdW-DF2": 0.0, "r²SCAN+rVV10": 0.0, "optB88-vdW": 0.0, "RPBE": 0.0}, {"member": "SiH3CH3", "note": "The precursor's carbon has no sink in the model's main runs, so any that stays shuts the face, and limits the growth by assumption. A lack of deposition by the precursor alone, or a window's upper end, is therefore no sign that it's stable. In the other limit, if its carbon can also become graphite with no barrier, which may be too easy, the precursor alone first goes on depositing at 425 °C in rev-vdW-DF2. Only bare C atoms and chains become graphite, so any other fragments can jam the face, and delay that by over 100 K. Near or below the simulated amounts of Si*, DFT's layers rebuild the face or react, so their saturation is unsure, and a real face may go on reacting.", "rev-vdW-DF2": 0.0, "r²SCAN+rVV10": 0.0, "optB88-vdW": 0.0, "RPBE": 0.0}, {"member": "SiH3Cl", "note": "The precursor's carbon has no sink in the model's main runs, so any that stays shuts the face, and limits the growth by assumption. A lack of deposition by the precursor alone, or a window's upper end, is therefore no sign that it's stable. In the other limit, if its carbon can also become graphite with no barrier, which may be too easy, the precursor alone first goes on depositing at 425 °C in rev-vdW-DF2. Only bare C atoms and chains become graphite, so any other fragments can jam the face, and delay that by over 100 K. Near or below the simulated amounts of Si*, DFT's layers rebuild the face or react, so their saturation is unsure, and a real face may go on reacting.", "rev-vdW-DF2": 0.0, "r²SCAN+rVV10": 0.0, "optB88-vdW": 0.0, "RPBE": 0.0}, {"member": "SiH3N(CH3)2", "note": "The precursor's carbon has no sink in the model's main runs, so any that stays shuts the face, and limits the growth by assumption. A lack of deposition by the precursor alone, or a window's upper end, is therefore no sign that it's stable. In the other limit, if its carbon can also become graphite with no barrier, which may be too easy, the precursor alone first goes on depositing at 425 °C in rev-vdW-DF2. Only bare C atoms and chains become graphite, so any other fragments can jam the face, and delay that by over 100 K. Near or below the simulated amounts of Si*, DFT's layers rebuild the face or react, so their saturation is unsure, and a real face may go on reacting.", "rev-vdW-DF2": 0.0, "r²SCAN+rVV10": 0.0, "optB88-vdW": 0.0, "RPBE": 0.0}, {"member": "SiH4", "note": "The precursor's carbon has no sink in the model's main runs, so any that stays shuts the face, and limits the growth by assumption. A lack of deposition by the precursor alone, or a window's upper end, is therefore no sign that it's stable. In the other limit, if its carbon can also become graphite with no barrier, which may be too easy, the precursor alone first goes on depositing at 425 °C in rev-vdW-DF2. Only bare C atoms and chains become graphite, so any other fragments can jam the face, and delay that by over 100 K. Near or below the simulated amounts of Si*, DFT's layers rebuild the face or react, so their saturation is unsure, and a real face may go on reacting.", "rev-vdW-DF2": 0.0, "r²SCAN+rVV10": 0.0, "optB88-vdW": 0.0, "RPBE": 0.0}, {"member": "SiH4 and then H2", "note": "The precursor's carbon has no sink in the model's main runs, so any that stays shuts the face, and limits the growth by assumption. A lack of deposition by the precursor alone, or a window's upper end, is therefore no sign that it's stable. In the other limit, if its carbon can also become graphite with no barrier, which may be too easy, the precursor alone first goes on depositing at 425 °C in rev-vdW-DF2. Only bare C atoms and chains become graphite, so any other fragments can jam the face, and delay that by over 100 K. Near or below the simulated amounts of C* and Si*, DFT's layers rebuild the face or react, so their saturation is unsure, and a real face may go on reacting.", "rev-vdW-DF2": 0.0, "r²SCAN+rVV10": 0.0, "optB88-vdW": 0.0, "RPBE": 0.0}, {"member": "SiHCl3 and then H2", "note": "The precursor's carbon has no sink in the model's main runs, so any that stays shuts the face, and limits the growth by assumption. A lack of deposition by the precursor alone, or a window's upper end, is therefore no sign that it's stable. In the other limit, if its carbon can also become graphite with no barrier, which may be too easy, the precursor alone first goes on depositing at 425 °C in rev-vdW-DF2. Only bare C atoms and chains become graphite, so any other fragments can jam the face, and delay that by over 100 K. In rev-vdW-DF2 at 100 to 400 °C a dose converts or removes nearly all of the main solid in the one layer within reach, so with a deeper reach it might go on. Near or below the simulated amounts of C*, Cl* and Si*, DFT's layers rebuild the face or react, so their saturation is unsure, and a real face may go on reacting.", "rev-vdW-DF2": 0.0, "r²SCAN+rVV10": 0.0, "optB88-vdW": 0.0, "RPBE": 0.0}], "agreement": {"margin": 25.0, "all methods but RPBE": {"on_each_member's_sign": {"agree": 0, "disagree": 0, "too_close_to_tell": 12}, "on_each_pair's_order": {"agree": 0, "disagree": 0, "too_close_to_tell": 66}}, "all methods": {"on_each_member's_sign": {"agree": 0, "disagree": 0, "too_close_to_tell": 12}, "on_each_pair's_order": {"agree": 0, "disagree": 0, "too_close_to_tell": 66}}, "r²SCAN+rVV10 against rev-vdW-DF2": {"on_each_member's_sign": {"agree": 0, "disagree": 0, "too_close_to_tell": 12}, "on_each_pair's_order": {"agree": 0, "disagree": 0, "too_close_to_tell": 66}, "mean_difference": 0.0, "mean_absolute_difference_as_percent_of_the_mean_size": null, "mean_absolute_difference_in_changes_between_members_as_percent_of_their_mean_size": null}, "optB88-vdW against rev-vdW-DF2": {"on_each_member's_sign": {"agree": 0, "disagree": 0, "too_close_to_tell": 12}, "on_each_pair's_order": {"agree": 0, "disagree": 0, "too_close_to_tell": 66}, "mean_difference": 0.0, "mean_absolute_difference_as_percent_of_the_mean_size": null, "mean_absolute_difference_in_changes_between_members_as_percent_of_their_mean_size": null}, "RPBE against rev-vdW-DF2": {"on_each_member's_sign": {"agree": 0, "disagree": 0, "too_close_to_tell": 12}, "on_each_pair's_order": {"agree": 0, "disagree": 0, "too_close_to_tell": 66}, "mean_difference": 0.0, "mean_absolute_difference_as_percent_of_the_mean_size": null, "mean_absolute_difference_in_changes_between_members_as_percent_of_their_mean_size": null}}}]}